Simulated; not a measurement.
{"formula": "SrMg2(AsO4)2", "space_group": "P-1", "property": "effective masses", "method": {"name": "r²SCAN without spin–orbit coupling or phonons, as the bare bands' conductivity masses, averaged over each edge's carriers at 300 K", "program": "The DFT code and BoltzTraP2 26.3.1", "known_error": "We have no test on bands as narrow as its holes', whose masses depend strongly on the functional, and whose real carriers often hop as small polarons, while in our tests the electrons' masses of 12 semiconductors were 8% off HSE06's."}, "notes": ["A carrier's mass is the harmonic mean over directions.", "The distance to the next band is the least at one k-point, among the states within 0.1 eV of the edge.", "A density-of-states mass gives the effective density of states at 300 K, and can lie under the conductivity mass where a band isn't parabolic.", "Coordinates of k are in the reciprocal axes of the conventional cell.", "The remaining notes are on the crystal's structure and ground state.", "The gap in r²SCAN is typically 20 to 30% too narrow, by our tests."], "values": {"electron_mass_mₑ": 0.45, "electron_masses_by_direction_mₑ": {"at 10° from a": 0.42, "at 16° from the normal to the ac plane": 0.47, "at 15° from [1−11]": 0.48}, "electron_density_of_states_mass_mₑ": 0.45, "effective_density_of_conduction_states_at_300_K_per_cm3": 7.5e+18, "conduction_bottom_at": "Γ", "distance_to_the_next_conduction_band_eV": 1.7, "hole_mass_mₑ": 18, "hole_masses_by_direction_mₑ": {"at 9° from [1−11]": 15, "at 12° from [1−1−1]": 18, "at 28° from [110]": 22}, "hole_density_of_states_mass_mₑ": 15, "effective_density_of_valence_states_at_300_K_per_cm3": 1.4e+21, "valence_top_at": "near k = (0.16, 0, −0.52)", "distance_to_the_next_valence_band_eV": 0.01}, "structure": {"cell": {"a": 5.64, "b": 7.094, "c": 9.41, "alpha": 111.51, "beta": 100.95, "gamma": 98.58}, "sites": [["Sr", "2i", 0.2487, 0.2, 0.447], ["Mg", "2i", 0.1358, 0.8567, 0.0582], ["Mg", "2i", 0.4812, 0.3876, 0.1606], ["As", "2i", 0.103, 0.5779, 0.2579], ["As", "2i", 0.3455, 0.0238, 0.8019], ["O", "2i", 0.105, 0.9461, 0.8685], ["O", "2i", 0.1218, 0.399, 0.0833], ["O", "2i", 0.1562, 0.8178, 0.2614], ["O", "2i", 0.1706, 0.475, 0.7004], ["O", "2i", 0.2385, 0.9913, 0.6152], ["O", "2i", 0.3472, 0.5448, 0.3758], ["O", "2i", 0.4383, 0.1215, 0.1931], ["O", "2i", 0.4782, 0.7379, 0.0623]], "relaxed_in": "r²SCAN", "starting_structure": "a guess, made by putting other elements into another crystal's structure, and relaxing or resizing it with learned potentials"}, "ground_state": {"method": "r²SCAN", "program": "dft", "energy_above_hull_meV_per_atom": 0, "magnetic_order": "none"}, "run_times": {"this_property": ["r²SCAN single point with band energies, 6 runs (26 atoms, 36 k-points): from 7 s (bands at 1 k-point) to 37 s (bands at 320 k-points) on 16 vCPUs (AMD EPYC), summing to 2.4 min.", "BoltzTraP2, band interpolation and Boltzmann transport (26 atoms, 6 bands, 586 irreducible k-points): 7 s on 4 vCPUs (Intel Xeon).", "Together these used 38 vCPU-minutes."]}}